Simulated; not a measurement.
{"series": "Adsorption of the chlorosilanes on Si(100)-(2×1), with one F on each dimer atom, beyond DFT", "what_changes": "the number of Cl", "about": "These values are gathered from the members' own records, and the series may have further members that aren't given here. A pair of members is compared in the methods that have both. The methods disagree on it if two put it in opposite orders, each by more than any stated margin, and it's otherwise too close to tell if one is within that margin. Signs are counted likewise. A percentage is null where the mean size is within the margin. Agreement between methods doesn't show that they're right.", "quantities": [{"quantity": "adsorption energy, in eV", "methods_and_checks": ["Plane-wave PAW DFT, with one adsorbate in a periodic slab's cell. A learned potential proposed the poses, r²SCAN+rVV10 relaxed the best, and the other functionals took its lowest structure, which they relaxed again on metals and left as it was elsewhere, so another form may be lower in them. Each value is for the lowest structure found in which the adsorbate stays whole, counted from the clean slab and the free adsorbate, and is negative for binding. A member that reacted in every start, or in effect in its lowest structure, is missing. Reactions weren't searched for and no barrier was calculated, so a member with no remark on a lower product may be only metastable too. Members can also differ in their cell, as each one's coverage shows, and unlike surfaces in their slab's thickness and in how fully they're ended. The methods beyond DFT are single points on r²SCAN+rVV10's structures. The RPA takes the whole slab and PBEsol's orbitals, and rSE adds renormalised single excitations. A CCSD(T)-corrected value is RPA+rSE's on the slab, or failing that r²SCAN+rVV10's, plus CCSD(T)'s difference from it on a capped cluster."], "members": [{"member": "SiH4", "note": "0.8 per nm²; no bond to the surface; in r²SCAN+rVV10 its class is unchecked against measurements; in CCSD(T) its class is unchecked against measurements", "CCSD(T)-corrected": -0.21, "RPA+rSE": -0.25, "RPA": -0.16, "r²SCAN+rVV10": -0.24, "rev-vdW-DF2": -0.21, "RPBE-D3": -0.16, "HSE06-D3": -0.27, "ωB97M-V": -0.28}, {"member": "SiCl4", "note": "0.8 per nm²; no bond to the surface; in r²SCAN+rVV10 its class is unchecked against measurements; in CCSD(T) its class is unchecked against measurements", "CCSD(T)-corrected": -0.27, "RPA+rSE": -0.31, "RPA": -0.19, "r²SCAN+rVV10": -0.33, "rev-vdW-DF2": -0.24, "RPBE-D3": -0.14, "HSE06-D3": -0.36, "ωB97M-V": -0.37}], "agreement": {"margin": 0.05, "all methods": {"on_each_member's_sign": {"agree": 2, "disagree": 0}, "on_each_pair's_order": {"agree": 0, "disagree": 0, "too_close_to_tell": 1}}, "RPA+rSE against CCSD(T)-corrected": {"on_each_member's_sign": {"agree": 2, "disagree": 0}, "on_each_pair's_order": {"agree": 1, "disagree": 0}, "mean_difference": -0.04, "mean_absolute_difference_as_percent_of_the_mean_size": 16.7, "mean_absolute_difference_in_changes_between_members_as_percent_of_their_mean_size": 0.0}, "RPA against CCSD(T)-corrected": {"on_each_member's_sign": {"agree": 2, "disagree": 0}, "on_each_pair's_order": {"agree": 0, "disagree": 0, "too_close_to_tell": 1}, "mean_difference": 0.065, "mean_absolute_difference_as_percent_of_the_mean_size": 27.1, "mean_absolute_difference_in_changes_between_members_as_percent_of_their_mean_size": 50.0}, "r²SCAN+rVV10 against CCSD(T)-corrected": {"on_each_member's_sign": {"agree": 2, "disagree": 0}, "on_each_pair's_order": {"agree": 1, "disagree": 0}, "mean_difference": -0.045, "mean_absolute_difference_as_percent_of_the_mean_size": 18.8, "mean_absolute_difference_in_changes_between_members_as_percent_of_their_mean_size": 50.0}, "rev-vdW-DF2 against CCSD(T)-corrected": {"on_each_member's_sign": {"agree": 2, "disagree": 0}, "on_each_pair's_order": {"agree": 0, "disagree": 0, "too_close_to_tell": 1}, "mean_difference": 0.015, "mean_absolute_difference_as_percent_of_the_mean_size": 6.3, "mean_absolute_difference_in_changes_between_members_as_percent_of_their_mean_size": 50.0}, "RPBE-D3 against CCSD(T)-corrected": {"on_each_member's_sign": {"agree": 2, "disagree": 0}, "on_each_pair's_order": {"agree": 0, "disagree": 0, "too_close_to_tell": 1}, "mean_difference": 0.09, "mean_absolute_difference_as_percent_of_the_mean_size": 37.5, "mean_absolute_difference_in_changes_between_members_as_percent_of_their_mean_size": 133.3}, "HSE06-D3 against CCSD(T)-corrected": {"on_each_member's_sign": {"agree": 2, "disagree": 0}, "on_each_pair's_order": {"agree": 1, "disagree": 0}, "mean_difference": -0.075, "mean_absolute_difference_as_percent_of_the_mean_size": 31.2, "mean_absolute_difference_in_changes_between_members_as_percent_of_their_mean_size": 50.0}, "ωB97M-V against CCSD(T)-corrected": {"on_each_member's_sign": {"agree": 2, "disagree": 0}, "on_each_pair's_order": {"agree": 1, "disagree": 0}, "mean_difference": -0.085, "mean_absolute_difference_as_percent_of_the_mean_size": 35.4, "mean_absolute_difference_in_changes_between_members_as_percent_of_their_mean_size": 50.0}}}]}